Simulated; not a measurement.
{"formula": "Tl3BiPo", "space_group": "P2_1/m", "property": "Bader charges", "method": {"name": "r²SCAN+rVV10, with Bader's analysis of the density", "program": "our DFT code", "known_error": "In our tests on over 100 crystals, our DFT code's and VASP's mean charges of an element differed by 0.01 e in the median, and by about 0.3 e at most, in perchlorates, where our DFT code's match a calculation with all the electrons."}, "notes": ["Sites are numbered by element in the order of the structure's list, and are given only where an element's atoms differ by 0.05 e or more.", "A Bader charge is not an oxidation state: in a salt it's usually smaller, and in an alloy it also counts how the atoms share the space.", "Our own script averages the atoms' charges, and gives any maximum of the density on a bond between two like atoms of a non-metal or metalloid to those atoms.", "Electrons between the atoms, as in an electride, count as an atom's unless the density has a maximum there.", "The values leave out spin–orbit coupling.", "The remaining notes are on the crystal's structure and ground state.", "Nearly all the compounds of Po from which the hull is built are copies of like elements' compounds, so a missing competing phase is likelier than usual."], "structure": {"cell": {"a": 7.142, "b": 4.689, "c": 10.343, "beta": 95.13}, "sites": [["Tl", "2e", -0.0049, 0.25, 0.2307], ["Tl", "2e", 0.2654, 0.25, 0.9351], ["Tl", "2e", 0.5044, 0.25, 0.3642], ["Bi", "2e", 0.1354, 0.25, 0.5416], ["Po", "2e", 0.6827, 0.25, 0.8302]], "relaxed_in": "r²SCAN+rVV10", "starting_structure": "a guess, made by putting other elements into another crystal's structure, with its cell estimated from like compounds, by learned potentials and a fit to DFT's volumes"}, "values": {"mean_charges_e": {"Tl": 0.24, "Bi": -0.16, "Po": -0.57}, "charges_of_unlike_sites_e": {"Tl1": 0.22, "Tl2": 0.3, "Tl3": 0.21}, "mean_basin_volumes_Å3": {"Tl": 31.6, "Bi": 36.0, "Po": 41.7}}, "ground_state": {"method": "r²SCAN+rVV10", "program": "our DFT code", "energy_above_hull_meV_per_atom": 27, "magnetic_order": "none"}, "notes_on_the_results": {"notes": ["The remaining notes are on the crystal's structure and ground state.", "Spin–orbit coupling takes the ground state's density of states at the Fermi level from 0.08 to 0.18 per eV per atom."]}, "run_times": {"this_property": ["Our DFT code, r²SCAN+rVV10 single point with Bader charges (10 atoms, 252 k-points): 27 s on 16 vCPUs (Intel Xeon)."]}}